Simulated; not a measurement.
{"series": "Adsorption of trimethylsilyl compounds, Me3SiX, on Ru(0001), with a full layer of H in fcc hollows", "what_changes": "the group X", "about": "These values are gathered from the members' own records, and the series may have further members that aren't given here. A pair of members is compared in the methods that have both. The methods disagree on it if two put it in opposite orders, each by more than any stated margin, and it's otherwise too close to tell if one is within that margin. Signs are counted likewise. A percentage is null where the mean size is within the margin. Agreement between methods doesn't show that they're right.", "quantities": [{"quantity": "adsorption energy, in eV", "methods_and_checks": ["Plane-wave PAW DFT, with one adsorbate in a periodic slab's cell. A learned potential proposed the poses, r²SCAN+rVV10 relaxed the best, and the other functionals took its lowest structure, which they relaxed again on metals and left as it was elsewhere, so another form may be lower in them. Each value is for the lowest structure found in which the adsorbate stays whole, counted from the clean slab and the free adsorbate, and is negative for binding. A member that reacted in every start, or in effect in its lowest structure, is missing. Reactions weren't searched for and no barrier was calculated, so a member with no remark on a lower product may be only metastable too. Members can also differ in their cell, as each one's coverage shows, and unlike surfaces in their slab's thickness and in how fully they're ended."], "members": [{"member": "SiHMe3", "note": "1.0 per nm²; no bond to the surface; its class is unchecked against measurements", "r²SCAN+rVV10": -0.38, "rev-vdW-DF2": -0.33, "vdW-DF2": -0.32}, {"member": "SiMe4", "note": "1.0 per nm²; no bond to the surface; its class is unchecked against measurements", "r²SCAN+rVV10": -0.4, "rev-vdW-DF2": -0.34, "vdW-DF2": -0.35}, {"member": "SiMe3F", "note": "1.0 per nm²; no bond to the surface; its class is unchecked against measurements", "r²SCAN+rVV10": -0.4, "rev-vdW-DF2": -0.32, "vdW-DF2": -0.34}, {"member": "SiMe3Cl", "note": "1.0 per nm²; no bond to the surface; its class is unchecked against measurements", "r²SCAN+rVV10": -0.43, "rev-vdW-DF2": -0.37, "vdW-DF2": -0.37}, {"member": "SiMe3(OH)", "note": "1.0 per nm²; no bond to the surface; its class is unchecked against measurements", "r²SCAN+rVV10": -0.45, "rev-vdW-DF2": -0.37, "vdW-DF2": -0.37}, {"member": "SiMe3(OMe)", "note": "1.0 per nm²; no bond to the surface; its class is unchecked against measurements", "r²SCAN+rVV10": -0.53, "rev-vdW-DF2": -0.44, "vdW-DF2": -0.44}, {"member": "SiMe3(OEt)", "note": "1.0 per nm²; no bond to the surface; its class is unchecked against measurements", "r²SCAN+rVV10": -0.6, "rev-vdW-DF2": -0.51, "vdW-DF2": -0.5}, {"member": "SiMe3(NMe2)", "note": "1.0 per nm²; no bond to the surface; its class is unchecked against measurements", "r²SCAN+rVV10": -0.71, "rev-vdW-DF2": -0.62, "vdW-DF2": -0.58}, {"member": "SiMe3(NEt2)", "note": "1.0 per nm²; no bond to the surface; the search also met a lower product of a reaction, at -0.77 eV in r²SCAN+rVV10; its class is unchecked against measurements", "r²SCAN+rVV10": -0.74, "rev-vdW-DF2": -0.64, "vdW-DF2": -0.59}, {"member": "SiMe3(NC4H8)", "note": "1.0 per nm²; no bond to the surface; its class is unchecked against measurements", "r²SCAN+rVV10": -0.8, "rev-vdW-DF2": -0.71, "vdW-DF2": -0.65}, {"member": "SiMe3(NHSiMe3)", "note": "1.0 per nm²; no bond to the surface; its class is unchecked against measurements", "r²SCAN+rVV10": -0.66, "rev-vdW-DF2": -0.58, "vdW-DF2": -0.58}], "agreement": {"margin": 0.05, "all methods": {"on_each_member's_sign": {"agree": 11, "disagree": 0}, "on_each_pair's_order": {"agree": 42, "disagree": 0, "too_close_to_tell": 13}}, "rev-vdW-DF2 against r²SCAN+rVV10": {"on_each_member's_sign": {"agree": 11, "disagree": 0}, "on_each_pair's_order": {"agree": 43, "disagree": 0, "too_close_to_tell": 12}, "mean_difference": 0.0791, "mean_absolute_difference_as_percent_of_the_mean_size": 14.3, "mean_absolute_difference_in_changes_between_members_as_percent_of_their_mean_size": 9.8}, "vdW-DF2 against r²SCAN+rVV10": {"on_each_member's_sign": {"agree": 11, "disagree": 0}, "on_each_pair's_order": {"agree": 42, "disagree": 0, "too_close_to_tell": 13}, "mean_difference": 0.0918, "mean_absolute_difference_as_percent_of_the_mean_size": 16.6, "mean_absolute_difference_in_changes_between_members_as_percent_of_their_mean_size": 23.2}}}]}